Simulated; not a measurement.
{"material": "I-43d Sc₄C₃(100) on P4/nmm BiOF(001)", "family": "junctions of semiconductors and insulators", "design": {"substrate": "BiOF", "film": "Sc4C3", "fit": 1}, "method": "One abrupt interface between two stoichiometric slabs in vacuum, at 0 K, with the film strained to the substrate. Indices are on the axes of each space group's standard setting. Each crystal was relaxed beforehand in r²SCAN+rVV10 in VASP. The learned potential PET-MAD ranked its faces and endings, and with D3 chose the arrangement, and but for magnetic metals and some other magnets set the film's thinning and inner displacements and each slab's far face, which DFT holds as they are. r²SCAN+rVV10 in our DFT code (PAW, 480 eV, dipole correction) relaxed up to 6 Å on each side of the interface, and the same atoms of each slab alone, for up to three pairs of endings. The values are those of the pair with the highest work of separation less the cost of its two cuts, which is the potential's less what the bare slabs gain in DFT. Band edges are those of the unstrained bulk crystals in HSE06, plus any spin–orbit shift, lined up by the atoms' potentials in each slab's middle, and followed to the interface along any field there. The spin–orbit shifts of BiOF are HSE06's own, on that build. They're how far the whole zone's edges move, against the mean potential, when the coupling is turned on.", "check_against_measurements": {"summary": "The valence offsets were compared with published measurements on 103 pairs, whatever face was measured, and the conduction offsets on 40, many of them derived from measured gaps. They were 0.91 and 0.93 eV off (root mean square). Half of the valence offsets were within 0.38 eV, but 19 missed by over 1 eV, and the worst by 3.9 eV. Sorted afterwards, those with a face that is said to be made neutral by a partly filled plane, or with a warning of a field, did no better than predicting no change, and those with a gap of over 6 eV were about 1.2 eV off. The work and the dipole are unchecked. About a fifth of the library was added after this comparison: most of its magnets, ordered alloys and semimetals, every crystal of over 24 atoms, and those with Pr, Nd or a noble gas.", "properties": {"valence offset": {"bar": "missed, with a mean error in a change of 0.92 eV, against a bar of 0.35 and 1.76 for predicting no change", "least_change_taken_as_resolved": "0.95 eV"}, "conduction offset": {"bar": "missed, with a mean error in a change of 0.70 eV, against a bar of 0.35 and 1.42 for predicting no change", "least_change_taken_as_resolved": "0.95 eV"}}}, "warnings": ["Nothing tests how far the two crystals would react in time, or whether this interface could be grown. Other faces, endings or oxygen contents can give very different values."], "caution": "Some of these results are doubtful; see the notes after them.", "substrate": {"formula": "BiOF", "space_group": "P4/nmm", "lattice_lengths_A": [3.729, 3.729, 6.179], "face": "(001)", "cells_in_the_ending": 1, "outer_planes_before_relaxing": "F, Bi at 0.8 Å, O₂ at 2.1 Å", "on_the_relaxed_bare_face": "each element's outermost atom lies at a depth of 0.0 Å for F, 0.8 Å for Bi and 2.1 Å for O", "hse06_gap_eV": 4.09, "r2scan_rvv10_gap_without_spin_orbit_coupling_eV": 3.78, "spin_orbit_coupling_included": true, "bare_ionisation_energy_eV": 7.47, "bare_electron_affinity_eV": 3.38}, "film": {"formula": "Sc4C3", "space_group": "I-43d", "lattice_lengths_A": [7.194, 7.194, 7.194], "face": "(100)", "cells_in_the_ending": 1, "outer_planes_before_relaxing": "C, Sc₂ at 0.4 Å, C at 0.9 Å, Sc₂ at 1.4 Å (the cut goes through a plane of C₂, and leaves it partly filled, with C)", "on_the_relaxed_bare_face": "each element's outermost atom lies at a depth of 0.0 Å for Sc and 0.9 Å for C", "note": "The lattice lengths are the unstrained crystal's, and the bare levels the strained film's.", "hse06_gap_eV": 0.97, "r2scan_rvv10_gap_without_spin_orbit_coupling_eV": 0.53, "spin_orbit_coupling_included": false, "bare_ionisation_energy_eV": 3.24, "bare_electron_affinity_eV": 2.27}, "fit": "1 cell of Sc₄C₃(100) on 4 of BiOF(001), with [001] along [100], in 55.6 Å² and 163 atoms; the film is strained by +3.7% and +3.7% in the plane and −2.1% along its normal", "values": {"valence_offset_eV": 2.42, "conduction_offset_eV": -0.7, "work_of_separation_J_per_m2": 1.64, "shortest_distance_across_A": 1.95, "interface_dipole_eV": -1.81, "alignment": "straddling (type I), with the lower conduction edge in Sc₄C₃ and the higher valence edge in Sc₄C₃"}, "standard_errors": {}, "definitions": {"valence_offset_eV": "The film's valence edge less the substrate's.", "conduction_offset_eV": "The film's conduction edge less the substrate's.", "work_of_separation_J_per_m2": "The energy to part the interface into two relaxed slabs, with the film still strained.", "shortest_distance_across_A": "The shortest distance between an atom of the substrate and one of the film.", "interface_dipole_eV": "How far joining raises the film's levels against the substrate's, from where a common vacuum level puts them."}, "search": ["the learned potential PET-MAD, with D3's dispersion, relaxed 32 placings, and has a work of separation of 1.45 J/m² for this one", "BiOF ends, before relaxing and in one cell of its face, in F, Bi at 0.8 Å, O₂ at 2.1 Å", "Sc₄C₃ ends, before relaxing and in one cell of its face, in C, Sc₂ at 0.4 Å, C at 0.9 Å, Sc₂ at 1.4 Å (the cut goes through a plane of C₂, and leaves it partly filled, with C)"], "other_endings": [], "bonding": "shortest distance across 1.95 Å (Sc–F, the film's atom first); contacts within 1.17 times their covalent radii and 0.7 Å of both atoms' shortest: Sc–F 12.6 per nm² at 1.95–2.30 Å, C–Bi 3.6 per nm² at 2.15–2.48 Å", "structure": {"cell_A": [[7.458, 0.0, 0.0], [0.0, 7.458, 0.0], [0.0, 0.0, 56.0]], "symbols": "F Bi O O Bi F F Bi O O Bi F F Bi O O Bi F F Bi O O Bi F F Bi O O Bi F F Bi O O Bi F F Bi O O Bi F F Bi O O Bi F F Bi O O Bi F F Bi O O Bi F F Bi O O Bi F F Bi O O Bi F C Sc Sc C Sc Sc C C Sc Sc C Sc Sc C C Sc Sc C Sc Sc C C Sc Sc C Sc Sc C C Sc Sc C Sc Sc C C Sc Sc C Sc Sc C C Sc Sc C Sc Sc C C Sc Sc C Sc Sc C C Sc Sc C Sc Sc C C Sc Sc C Sc Sc C C Sc Sc C Sc Sc C C Sc Sc C Sc Sc C C Sc Sc C Sc Sc C", "substrate_atoms": 72, "positions_from_the_learned_potential_A": [[2.0, 0.17, 7.36], [7.36, 1.75, 8.19], [7.44, 7.44, 9.49], [1.84, 1.85, 9.49], [1.82, 7.4, 10.78], [0.05, 1.94, 11.66], [1.86, 0.0, 13.54], [0.0, 1.86, 14.38], [0.0, 0.0, 15.68], [1.86, 1.86, 15.68], [1.86, 0.0, 16.98], [0.0, 1.86, 17.83], [1.9, 7.32, 19.74], [0.03, 2.0, 20.58], [7.4, 7.41, 22.03], [1.85, 1.77, 21.83], [1.82, 0.06, 23.1], [6.05, 2.95, 26.12], [2.0, 3.9, 7.36], [7.36, 5.47, 8.19], [7.44, 3.71, 9.49], [1.84, 5.58, 9.49], [1.82, 3.67, 10.78], [0.05, 5.67, 11.66], [1.86, 3.73, 13.54], [0.0, 5.59, 14.38], [0.0, 3.73, 15.68], [1.86, 5.59, 15.68], [1.86, 3.73, 16.98], [0.0, 5.59, 17.83], [1.6, 3.71, 19.77], [0.06, 5.52, 20.65], [7.36, 3.73, 21.95], [1.89, 5.63, 22.0], [2.24, 3.94, 24.21], [6.6, 5.55, 24.34], [5.73, 0.17, 7.36], [3.63, 1.75, 8.19], [3.71, 7.44, 9.49], [5.57, 1.85, 9.49], [5.55, 7.4, 10.78], [3.78, 1.94, 11.66], [5.59, 0.0, 13.54], [3.73, 1.86, 14.38], [3.73, 0.0, 15.68], [5.59, 1.86, 15.68], [5.59, 0.0, 16.98], [3.73, 1.86, 17.83], [5.39, 7.35, 19.77], [3.66, 1.81, 20.55], [3.72, 0.02, 21.97], [5.57, 1.79, 21.86], [5.58, 0.02, 23.15], [0.13, 1.69, 24.3], [5.73, 3.9, 7.36], [3.63, 5.47, 8.19], [3.71, 3.71, 9.49], [5.57, 5.58, 9.49], [5.55, 3.67, 10.78], [3.78, 5.67, 11.66], [5.59, 3.73, 13.54], [3.73, 5.59, 14.38], [3.73, 3.73, 15.68], [5.59, 5.59, 15.68], [5.59, 3.73, 16.98], [3.73, 5.59, 17.83], [5.95, 3.71, 19.67], [3.66, 5.64, 20.58], [3.85, 3.69, 21.61], [5.49, 5.64, 21.96], [5.49, 3.69, 22.98], [3.76, 7.22, 25.87], [4.97, 6.15, 48.16], [5.99, 0.48, 48.64], [2.6, 6.3, 48.14], [0.53, 7.38, 47.78], [0.48, 2.1, 47.17], [7.13, 5.29, 47.51], [5.66, 2.13, 47.0], [1.9, 4.38, 47.19], [3.46, 1.79, 46.57], [4.32, 4.74, 46.61], [3.61, 7.12, 45.87], [5.79, 7.46, 45.65], [1.46, 6.92, 45.51], [1.2, 1.68, 45.17], [6.47, 5.26, 45.34], [1.6, 3.91, 44.98], [5.98, 3.01, 44.89], [3.79, 3.44, 44.52], [4.02, 5.65, 43.82], [3.35, 1.29, 43.79], [1.82, 5.98, 43.45], [5.59, 0.81, 43.52], [7.05, 5.62, 43.17], [0.33, 1.28, 43.17], [7.42, 3.45, 42.63], [2.13, 3.81, 42.06], [5.25, 3.08, 42.06], [4.81, 5.31, 41.74], [2.57, 1.59, 41.74], [5.24, 0.08, 41.41], [2.13, 6.82, 41.41], [7.42, 7.18, 40.85], [0.32, 1.89, 40.3], [7.06, 5.0, 40.3], [5.55, 2.34, 39.98], [1.83, 4.56, 39.97], [3.32, 1.89, 39.65], [4.06, 5.01, 39.65], [3.69, 7.18, 39.11], [5.86, 0.09, 38.54], [1.52, 6.81, 38.54], [1.08, 1.58, 38.22], [6.3, 5.31, 38.22], [1.52, 3.81, 37.89], [5.86, 3.09, 37.89], [3.69, 3.45, 37.33], [4.05, 5.62, 36.78], [3.33, 1.28, 36.78], [1.83, 6.07, 36.46], [5.56, 0.83, 36.45], [7.05, 5.62, 36.13], [0.33, 1.28, 36.13], [7.42, 3.45, 35.59], [2.13, 3.81, 35.02], [5.25, 3.08, 35.02], [4.81, 5.31, 34.7], [2.57, 1.59, 34.7], [5.24, 0.08, 34.37], [2.13, 6.82, 34.37], [7.42, 7.18, 33.81], [0.32, 1.89, 33.26], [7.06, 5.0, 33.26], [5.55, 2.34, 32.93], [1.83, 4.56, 32.93], [3.32, 1.89, 32.61], [4.06, 5.01, 32.61], [3.69, 7.18, 32.07], [5.86, 0.09, 31.5], [1.52, 6.81, 31.5], [1.12, 1.56, 31.22], [6.26, 5.33, 31.23], [1.52, 3.78, 30.85], [5.85, 3.09, 30.87], [3.69, 3.46, 30.27], [4.07, 5.64, 29.77], [3.28, 1.28, 29.71], [1.86, 6.12, 29.38], [5.51, 0.9, 29.44], [7.06, 5.64, 29.15], [0.33, 1.24, 29.11], [7.43, 3.44, 28.75], [2.13, 3.78, 28.02], [5.34, 3.2, 28.06], [5.11, 5.34, 27.88], [2.35, 1.61, 27.73], [5.19, 0.01, 27.38], [2.09, 6.85, 27.2], [7.36, 7.33, 26.98], [0.48, 1.9, 26.28], [6.92, 5.25, 26.26], [1.52, 4.58, 26.06]], "relaxed_positions_A": [[2.0, 0.17, 7.36], [7.36, 1.75, 8.19], [7.44, 7.44, 9.49], [1.84, 1.85, 9.49], [1.82, 7.4, 10.78], [0.05, 1.94, 11.66], [1.86, 0.0, 13.54], [0.0, 1.86, 14.38], [0.0, 0.0, 15.68], [1.86, 1.86, 15.68], [1.86, 0.0, 16.98], [0.0, 1.86, 17.83], [1.76, 7.48, 19.64], [0.08, 1.92, 20.55], [7.4, 7.41, 22.0], [1.85, 1.72, 21.83], [1.85, -0.04, 23.03], [6.19, 3.16, 26.33], [2.0, 3.9, 7.36], [7.36, 5.47, 8.19], [7.44, 3.71, 9.49], [1.84, 5.58, 9.49], [1.82, 3.67, 10.78], [0.05, 5.67, 11.66], [1.86, 3.73, 13.54], [0.0, 5.59, 14.38], [0.0, 3.73, 15.68], [1.86, 5.59, 15.68], [1.86, 3.73, 16.98], [0.0, 5.59, 17.83], [1.81, 3.63, 19.74], [0.03, 5.58, 20.55], [7.35, 3.74, 21.77], [1.87, 5.7, 21.78], [3.14, 3.41, 25.85], [6.68, 5.6, 24.48], [5.73, 0.17, 7.36], [3.63, 1.75, 8.19], [3.71, 7.44, 9.49], [5.57, 1.85, 9.49], [5.55, 7.4, 10.78], [3.78, 1.94, 11.66], [5.59, 0.0, 13.54], [3.73, 1.86, 14.38], [3.73, 0.0, 15.68], [5.59, 1.86, 15.68], [5.59, 0.0, 16.98], [3.73, 1.86, 17.83], [5.63, 7.34, 19.76], [3.66, 1.89, 20.58], [3.77, 0.01, 21.94], [5.61, 1.79, 21.87], [5.59, 0.02, 23.12], [0.27, 1.73, 24.49], [5.73, 3.9, 7.36], [3.63, 5.47, 8.19], [3.71, 3.71, 9.49], [5.57, 5.58, 9.49], [5.55, 3.67, 10.78], [3.78, 5.67, 11.66], [5.59, 3.73, 13.54], [3.73, 5.59, 14.38], [3.73, 3.73, 15.68], [5.59, 5.59, 15.68], [5.59, 3.73, 16.98], [3.73, 5.59, 17.83], [5.61, 3.79, 19.64], [3.71, 5.54, 20.58], [3.84, 3.7, 21.79], [5.54, 5.64, 21.98], [5.64, 3.69, 22.98], [3.8, 7.16, 26.04], [4.95, 6.19, 48.42], [5.97, 0.53, 48.9], [2.58, 6.35, 48.4], [0.51, 7.43, 48.05], [0.45, 2.15, 47.43], [7.1, 5.33, 47.77], [5.64, 2.18, 47.26], [1.87, 4.43, 47.45], [3.44, 1.84, 46.84], [4.29, 4.79, 46.87], [3.58, 7.17, 46.13], [5.77, 7.5, 45.91], [1.44, 6.97, 45.77], [1.18, 1.73, 45.43], [6.44, 5.3, 45.6], [1.57, 3.96, 45.24], [5.96, 3.06, 45.15], [3.77, 3.49, 44.78], [4.0, 5.7, 44.09], [3.32, 1.34, 44.05], [1.79, 6.03, 43.71], [5.56, 0.86, 43.78], [7.02, 5.67, 43.43], [0.3, 1.32, 43.43], [7.4, 3.5, 42.89], [2.11, 3.86, 42.32], [5.22, 3.13, 42.32], [4.78, 5.36, 42.0], [2.55, 1.63, 42.0], [5.22, 0.13, 41.67], [2.11, 6.87, 41.67], [7.39, 7.22, 41.12], [0.3, 1.94, 40.56], [7.03, 5.05, 40.56], [5.53, 2.38, 40.24], [1.8, 4.6, 40.24], [3.3, 1.94, 39.91], [4.03, 5.05, 39.91], [3.67, 7.22, 39.37], [5.84, 0.13, 38.8], [1.5, 6.85, 38.8], [1.06, 1.63, 38.48], [6.28, 5.36, 38.48], [1.49, 3.86, 38.15], [5.84, 3.14, 38.15], [3.66, 3.49, 37.6], [4.03, 5.67, 37.04], [3.3, 1.32, 37.04], [1.8, 6.11, 36.72], [5.53, 0.88, 36.72], [7.02, 5.67, 36.39], [0.3, 1.32, 36.39], [7.4, 3.5, 35.85], [2.11, 3.86, 35.28], [5.22, 3.13, 35.28], [4.78, 5.36, 34.96], [2.55, 1.63, 34.96], [5.22, 0.13, 34.63], [2.11, 6.87, 34.63], [7.39, 7.22, 34.08], [0.3, 1.94, 33.52], [7.03, 5.05, 33.52], [5.53, 2.38, 33.2], [1.8, 4.6, 33.2], [3.3, 1.94, 32.87], [4.03, 5.05, 32.87], [3.67, 7.22, 32.33], [5.84, 0.13, 31.76], [1.5, 6.85, 31.76], [1.08, 1.59, 31.48], [6.27, 5.39, 31.47], [1.46, 3.78, 31.17], [5.82, 3.16, 31.11], [3.64, 3.52, 30.48], [4.06, 5.73, 30.01], [3.29, 1.34, 29.9], [1.87, 6.28, 29.57], [5.47, 0.88, 29.68], [7.05, 5.71, 29.37], [0.23, 1.27, 29.36], [7.38, 3.48, 29.13], [1.97, 3.95, 28.48], [5.31, 3.28, 28.28], [5.11, 5.39, 28.08], [2.6, 1.84, 27.7], [5.19, 0.07, 27.56], [2.1, 6.88, 27.32], [7.38, 7.47, 27.24], [0.44, 1.97, 26.42], [6.97, 5.33, 26.39], [1.56, 4.73, 26.48]], "largest_force_eV_per_A": 0.039}, "notes_on_the_results": {"warnings": ["Alone, the slab of Sc₄C₃ has states deep in its gap, as a face that isn't fully reconstructed does. Its bare levels, the dipole and the work may therefore be far from a real surface's, and so may the line-up where the crystals hardly bond.", "The joined cell has rearranged, moving an atom of F in BiOF by 3.5 Å, and another search could end elsewhere.", "The crystals have begun to react or mix, and the values include that. These atoms have lost at least half of their shortest bonds to their own crystal, and are bonded to the other: 2 F of BiOF (from Bi to Sc) and 1 Bi of BiOF (from O to C).", "Alone, the slab of Sc₄C₃ has rearranged, moving an atom of C by 2.2 Å. Its bare levels are that slab's, and the work is measured against it.", "The comparison with measurements had no search of the whole zone, and took every spin–orbit shift from r²SCAN, so it doesn't test how the edges of BiOF are found here."]}, "run_times": ["structure search with the learned potential PET-MAD and D3 (163 atoms): 638 s on 16 vCPUs (AMD EPYC).", "r²SCAN+rVV10 potentials and edges of a bulk crystal in our DFT code, 2 runs (6 to 14 atoms): 4 to 11 s each on 16 vCPUs (AMD EPYC, Intel Xeon).", "HSE06 band edges of a bulk crystal in our DFT code, 2 runs (6 to 14 atoms): 6 to 14 s each on 16 vCPUs (AMD EPYC).", "r²SCAN+rVV10 relaxation of a slab in our DFT code, 4 runs (72 to 163 atoms): 50 to 918 s each on 16 vCPUs (AMD EPYC).", "r²SCAN+rVV10 single point of a slab in our DFT code, 3 runs (72 to 163 atoms): 59 to 488 s each on 16 vCPUs (AMD EPYC, Intel Xeon).", "HSE06 band edges of BiOF, at listed points and over the zone, in our DFT code (6 atoms): 12 s on 16 vCPUs (AMD EPYC).", "HSE06 band edges of BiOF over the zone, without and with spin–orbit coupling, each started from r²SCAN, in our DFT code (6 atoms): 38 s on 16 vCPUs (Intel Xeon).", "HSE06 band edges of Sc₄C₃, at listed points and over the zone, in our DFT code (14 atoms): 19 s on 16 vCPUs (Intel Xeon)."]}